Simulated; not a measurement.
{"material": "P-4m2 AlInAs₂(112) [zincblende (110)] on I4mm BaSrTi₂O₆(100) [perovskite (110)]", "family": "junctions of semiconductors and insulators", "design": {"substrate": "BaSrTi2O6", "film": "AlInAs2", "fit": 1}, "method": "One abrupt interface between two stoichiometric slabs in vacuum, at 0 K, with the film strained to the substrate. Indices are on the axes of each space group's standard setting. Each crystal was relaxed beforehand in r²SCAN+rVV10 in VASP. The learned potential PET-MAD ranked its faces and endings, and with D3 chose the arrangement, and but for magnetic metals and some other magnets set the film's thinning and inner displacements and each slab's far face, which DFT holds as they are. r²SCAN+rVV10 in our DFT code (PAW, 480 eV, dipole correction) relaxed up to 6 Å on each side of the interface, and the same atoms of each slab alone, for up to three pairs of endings. The values are those of the pair with the highest work of separation less the cost of its two cuts, which is the potential's less what the bare slabs gain in DFT. Band edges are those of the unstrained bulk crystals in HSE06, plus any spin–orbit shift from r²SCAN in VASP, lined up by the atoms' potentials in each slab's middle, and followed to the interface along any field there.", "check_against_measurements": {"summary": "The valence offsets were compared with published measurements on 103 pairs, whatever face was measured, and the conduction offsets on 40, many of them derived from measured gaps. They were 0.91 and 0.93 eV off (root mean square). Half of the valence offsets were within 0.38 eV, but 19 missed by over 1 eV, and the worst by 3.9 eV. Sorted afterwards, those with a face that is said to be made neutral by a partly filled plane, or with a warning of a field, did no better than predicting no change, and those with a gap of over 6 eV were about 1.2 eV off. The work and the dipole are unchecked. About a fifth of the library was added after this comparison: most of its magnets, ordered alloys and semimetals, every crystal of over 24 atoms, and those with Pr, Nd or a noble gas.", "properties": {"valence offset": {"bar": "missed, with a mean error in a change of 0.92 eV, against a bar of 0.35 and 1.76 for predicting no change", "least_change_taken_as_resolved": "0.95 eV"}, "conduction offset": {"bar": "missed, with a mean error in a change of 0.70 eV, against a bar of 0.35 and 1.42 for predicting no change", "least_change_taken_as_resolved": "0.95 eV"}}}, "known_limit": "Our DFT code often warns that a k-mesh, which is shifted off Γ, lacks the crystal's symmetry. For 107 bulk crystals with that warning, the HSE06 gaps were within 0.1 eV of VASP's. Its effect on the slabs is untested.", "warnings": ["BaSrTi₂O₆ is a small ordered cell, which stands for a crystal whose mixed atoms are usually disordered. Its gap and band edges may differ from a random one's by a few tenths of an eV.", "AlInAs₂ is a small ordered cell, which stands for a crystal whose mixed atoms are usually disordered. Its gap and band edges may differ from a random one's by a few tenths of an eV.", "Nothing tests how far the two crystals would react in time, or whether this interface could be grown. Other faces, endings or oxygen contents can give very different values."], "caution": "Some of these results are doubtful; see the notes after them.", "substrate": {"formula": "BaSrTi2O6", "space_group": "I4mm", "lattice_lengths_A": [5.577, 5.577, 7.928], "face": "(100)", "cells_in_the_ending": 1, "outer_planes_before_relaxing": "O₂, BaSrTi₂O₂ at 1.4 Å, O₄ at 2.8 Å (the cut goes through a plane of O₄, and leaves it partly filled, with O₂)", "on_the_relaxed_bare_face": "each element's outermost atom lies at a depth of 0.0 Å for O, 0.9 Å for Ba, 1.1 Å for Sr and 1.2 Å for Ti", "hse06_gap_eV": 3.31, "r2scan_rvv10_gap_without_spin_orbit_coupling_eV": 2.23, "spin_orbit_coupling_included": true, "bare_ionisation_energy_eV": 7.02, "bare_electron_affinity_eV": 3.72}, "film": {"formula": "AlInAs2", "space_group": "P-4m2", "lattice_lengths_A": [4.14, 4.14, 5.898], "face": "(112)", "cells_in_the_ending": 1, "outer_planes_before_relaxing": "AlInAs₂, AlInAs₂ at 2.2 Å", "on_the_relaxed_bare_face": "each element's outermost atom lies at a depth of 0.0 Å for As, 0.8 Å for In and 0.9 Å for Al", "note": "The lattice lengths are the unstrained crystal's, and the bare levels the strained film's.", "hse06_gap_eV": 1.4, "r2scan_rvv10_gap_without_spin_orbit_coupling_eV": 1.22, "spin_orbit_coupling_included": true, "bare_ionisation_energy_eV": 5.19, "bare_electron_affinity_eV": 3.79}, "fit": "1 cell of AlInAs₂(112) on 1 of BaSrTi₂O₆(100), with [1-10] along [010], in 44.2 Å² and 114 atoms; the film is strained by −4.6% and −4.7% in the plane and +3.8% along its normal", "values": {"valence_offset_eV": 3.11, "conduction_offset_eV": 1.2, "work_of_separation_J_per_m2": 1.29, "shortest_distance_across_A": 1.8, "interface_dipole_eV": 1.27, "alignment": "staggered (type II), with the lower conduction edge in BaSrTi₂O₆ and the higher valence edge in AlInAs₂"}, "standard_errors": {"valence_offset_eV": 0.2, "conduction_offset_eV": 0.2, "interface_dipole_eV": 0.2}, "definitions": {"valence_offset_eV": "The film's valence edge less the substrate's.", "conduction_offset_eV": "The film's conduction edge less the substrate's.", "work_of_separation_J_per_m2": "The energy to part the interface into two relaxed slabs, with the film still strained.", "shortest_distance_across_A": "The shortest distance between an atom of the substrate and one of the film.", "interface_dipole_eV": "How far joining raises the film's levels against the substrate's, from where a common vacuum level puts them.", "standard_errors": "Rough allowances for tied endings, a field in a slab, charge in r²SCAN's bands or a semimetal's gap on the k-mesh. They aren't statistical, and leave out the method's own error."}, "search": ["the learned potential PET-MAD, with D3's dispersion, relaxed 32 placings, and has a work of separation of 1.38 J/m² for this one", "BaSrTi₂O₆ ends, before relaxing and in one cell of its face, in O₂, BaSrTi₂O₂ at 1.4 Å, O₄ at 2.8 Å (the cut goes through a plane of O₄, and leaves it partly filled, with O₂)", "AlInAs₂ ends, before relaxing and in one cell of its face, in AlInAs₂, AlInAs₂ at 2.2 Å", "BaSrTi₂O₆'s indices are on its ordered cell's axes, and its (100) is the (110) face of its parent perovskite", "AlInAs₂'s indices are on its ordered cell's axes, and its (112) is the (110) face of its parent zincblende"], "other_endings": [], "bonding": "shortest distance across 1.80 Å (Al–O, the film's atom first); contacts within 1.17 times their covalent radii and 0.7 Å of both atoms' shortest: Al–O 2.3 per nm² at 1.80 Å, In–O 2.3 per nm² at 2.22 Å, As–Sr 2.3 per nm² at 3.14 Å, As–Ba 2.3 per nm² at 3.20 Å", "structure": {"cell_A": [[5.577, 0.0, 0.0], [0.0, 7.928, 0.0], [0.0, 0.0, 56.0]], "symbols": "O O Ba Sr Ti Ti O O O O O O Ba Sr Ti Ti O O O O O O Ba Sr Ti Ti O O O O O O Ba Sr Ti Ti O O O O O O Ba Sr Ti Ti O O O O O O Ba Sr Ti Ti O O O O O O Ba Sr Ti Ti O O O O As In Al As As In Al As As In Al As As In Al As As In Al As As In Al As As In Al As As In Al As As In Al As As In Al As As In Al As", "substrate_atoms": 70, "positions_from_the_learned_potential_A": [[1.21, 2.05, 6.63], [4.34, 5.78, 6.63], [5.57, 7.88, 7.55], [5.55, 3.92, 7.8], [3.04, 5.9, 7.8], [2.51, 1.96, 7.79], [2.77, 7.87, 7.67], [2.8, 3.89, 7.79], [4.06, 5.95, 9.28], [1.21, 5.86, 8.98], [1.5, 1.87, 9.28], [4.34, 1.91, 9.0], [2.77, 3.93, 10.55], [2.8, 7.92, 10.54], [5.52, 1.98, 10.51], [0.05, 5.98, 10.51], [5.57, 3.87, 10.51], [0.02, 7.84, 10.52], [1.4, 1.91, 11.91], [4.18, 1.91, 11.91], [4.19, 5.87, 11.92], [1.39, 5.87, 11.92], [0.0, 7.89, 13.31], [0.0, 3.95, 13.31], [2.79, 5.95, 13.31], [2.79, 1.98, 13.31], [2.79, 7.84, 13.31], [2.79, 3.88, 13.31], [4.19, 5.87, 14.7], [1.39, 5.87, 14.7], [1.4, 1.91, 14.71], [4.18, 1.91, 14.71], [2.79, 3.93, 16.1], [2.79, 7.92, 16.1], [0.0, 1.98, 16.1], [0.0, 5.95, 16.1], [0.0, 3.88, 16.1], [0.0, 7.84, 16.1], [1.4, 1.91, 17.49], [4.18, 1.91, 17.49], [4.19, 5.87, 17.5], [1.39, 5.87, 17.5], [0.0, 7.89, 18.89], [0.0, 3.95, 18.89], [2.79, 5.95, 18.89], [2.79, 1.98, 18.89], [2.79, 7.84, 18.89], [2.79, 3.88, 18.89], [4.18, 5.9, 20.3], [1.4, 5.9, 20.36], [1.41, 1.9, 20.37], [4.18, 1.9, 20.27], [2.76, 3.92, 21.62], [2.81, 7.88, 21.61], [0.02, 1.99, 21.68], [0.02, 5.96, 21.68], [5.52, 3.89, 21.66], [0.02, 7.84, 21.74], [1.11, 2.03, 23.29], [4.01, 1.87, 22.94], [4.05, 5.93, 23.02], [1.14, 5.81, 23.28], [5.46, 7.86, 24.68], [5.41, 3.88, 24.57], [2.8, 5.8, 24.31], [2.83, 1.85, 24.3], [2.6, 7.91, 24.28], [2.74, 3.94, 24.33], [3.89, 5.94, 25.85], [4.04, 1.97, 25.67], [1.57, 3.75, 49.37], [2.77, 5.84, 48.52], [2.67, 1.82, 48.51], [1.35, 7.87, 49.15], [4.46, 1.78, 46.9], [0.44, 3.82, 46.97], [0.36, 7.81, 46.9], [4.51, 5.88, 46.64], [1.67, 7.74, 44.8], [3.18, 1.88, 44.64], [3.12, 5.82, 44.63], [1.64, 3.92, 44.61], [4.48, 5.76, 42.62], [0.41, 7.82, 42.52], [0.36, 3.86, 42.52], [4.48, 1.95, 42.41], [1.69, 3.79, 40.46], [3.2, 5.85, 40.36], [3.15, 1.89, 40.36], [1.69, 7.91, 40.26], [4.48, 1.82, 38.3], [0.41, 3.88, 38.2], [0.36, 7.85, 38.2], [4.48, 5.95, 38.1], [1.69, 7.78, 36.15], [3.2, 1.92, 36.05], [3.15, 5.88, 36.05], [1.69, 3.98, 35.95], [4.48, 5.82, 33.99], [0.41, 7.88, 33.89], [0.36, 3.91, 33.89], [4.48, 2.01, 33.79], [1.68, 3.85, 31.86], [3.21, 5.9, 31.71], [3.14, 1.95, 31.74], [1.69, 0.03, 31.65], [4.52, 1.9, 29.74], [0.46, 3.97, 29.55], [0.38, 7.89, 29.58], [4.48, 6.0, 29.46], [1.52, 7.81, 27.48], [3.04, 1.96, 27.62], [3.06, 5.94, 27.44], [1.56, 4.04, 27.24]], "relaxed_positions_A": [[1.21, 2.05, 6.63], [4.34, 5.78, 6.63], [5.57, 7.88, 7.55], [5.55, 3.92, 7.8], [3.04, 5.9, 7.8], [2.51, 1.96, 7.79], [2.77, 7.87, 7.67], [2.8, 3.89, 7.79], [4.06, 5.95, 9.28], [1.21, 5.86, 8.98], [1.5, 1.87, 9.28], [4.34, 1.91, 9.0], [2.77, 3.93, 10.55], [2.8, 7.92, 10.54], [5.52, 1.98, 10.51], [0.05, 5.98, 10.51], [5.57, 3.87, 10.51], [0.02, 7.84, 10.52], [1.4, 1.91, 11.91], [4.18, 1.91, 11.91], [4.19, 5.87, 11.92], [1.39, 5.87, 11.92], [0.0, 7.89, 13.31], [0.0, 3.95, 13.31], [2.79, 5.95, 13.31], [2.79, 1.98, 13.31], [2.79, 7.84, 13.31], [2.79, 3.88, 13.31], [4.19, 5.87, 14.7], [1.39, 5.87, 14.7], [1.4, 1.91, 14.71], [4.18, 1.91, 14.71], [2.79, 3.93, 16.1], [2.79, 7.92, 16.1], [0.0, 1.98, 16.1], [0.0, 5.95, 16.1], [0.0, 3.88, 16.1], [0.0, 7.84, 16.1], [1.4, 1.91, 17.49], [4.18, 1.91, 17.49], [4.19, 5.87, 17.5], [1.39, 5.87, 17.5], [0.0, 7.89, 18.89], [0.0, 3.95, 18.89], [2.79, 5.95, 18.89], [2.79, 1.98, 18.89], [2.79, 7.84, 18.89], [2.79, 3.88, 18.89], [4.17, 5.9, 20.28], [1.39, 5.89, 20.34], [1.4, 1.9, 20.35], [4.17, 1.89, 20.25], [2.76, 3.92, 21.63], [2.81, 7.88, 21.61], [0.02, 2.0, 21.69], [0.02, 5.96, 21.69], [5.51, 3.88, 21.63], [0.01, 7.84, 21.71], [1.1, 2.03, 23.27], [4.0, 1.87, 22.91], [4.05, 5.93, 23.01], [1.15, 5.81, 23.25], [5.47, 7.85, 24.68], [5.4, 3.89, 24.59], [2.81, 5.81, 24.32], [2.84, 1.86, 24.3], [2.61, 7.9, 24.25], [2.76, 3.94, 24.29], [3.92, 5.92, 25.83], [4.07, 1.96, 25.65], [1.56, 3.76, 49.37], [2.77, 5.85, 48.52], [2.66, 1.83, 48.51], [1.34, 7.88, 49.14], [4.45, 1.79, 46.89], [0.43, 3.83, 46.97], [0.35, 7.83, 46.9], [4.5, 5.9, 46.64], [1.66, 7.75, 44.79], [3.17, 1.89, 44.64], [3.11, 5.83, 44.63], [1.63, 3.93, 44.6], [4.47, 5.77, 42.62], [0.4, 7.83, 42.51], [0.35, 3.87, 42.52], [4.47, 1.97, 42.41], [1.68, 3.8, 40.46], [3.19, 5.86, 40.36], [3.14, 1.9, 40.36], [1.68, 7.93, 40.26], [4.47, 1.84, 38.3], [0.4, 3.9, 38.2], [0.35, 7.86, 38.2], [4.47, 5.96, 38.1], [1.68, 7.8, 36.15], [3.19, 1.93, 36.04], [3.14, 5.9, 36.05], [1.68, 3.99, 35.94], [4.47, 5.83, 33.99], [0.4, 7.89, 33.89], [0.35, 3.93, 33.89], [4.47, 2.02, 33.79], [1.67, 3.85, 31.83], [3.2, 5.9, 31.72], [3.14, 1.95, 31.73], [1.68, 0.04, 31.64], [4.51, 1.89, 29.71], [0.44, 3.97, 29.53], [0.39, 7.88, 29.55], [4.46, 6.0, 29.47], [1.53, 7.79, 27.43], [3.02, 1.95, 27.61], [3.09, 5.93, 27.43], [1.57, 4.05, 27.21]], "largest_force_eV_per_A": 0.015}, "notes_on_the_results": {"warnings": ["BaSrTi₂O₆'s bare levels, and so the dipole, are those of its partly filled plane, and may be far from a real surface's. So may the line-up, where the crystals hardly bond.", "In r²SCAN's narrower gaps the two crystals' bands overlap, so charge that passes between them may make the offsets too small.", "The joined cell has rearranged, moving an atom of O in BaSrTi₂O₆ by 2.5 Å, and another search could end elsewhere."]}, "run_times": ["structure search with the learned potential PET-MAD and D3 (114 atoms): 325 s on 16 vCPUs (AMD EPYC).", "r²SCAN+rVV10 potentials and edges of a bulk crystal in our DFT code, 2 runs (4 to 10 atoms): 4 to 10 s each on 16 vCPUs (AMD EPYC).", "HSE06 band edges of a bulk crystal in our DFT code, 2 runs (4 to 10 atoms): 7 to 11 s each on 16 vCPUs (AMD EPYC).", "r²SCAN+rVV10 relaxation of a slab in our DFT code, 3 runs (44 to 114 atoms): 62 to 208 s each on 16 vCPUs (AMD EPYC, Intel Xeon).", "r²SCAN+rVV10 single point of a slab in our DFT code, 3 runs (44 to 114 atoms): 41 to 170 s each on 16 vCPUs (AMD EPYC, Intel Xeon)."]}